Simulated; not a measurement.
{"property": "local vibrational modes of a defect", "host": "polar orthorhombic HfO₂", "formula": "HfO2", "defect": "F on a site of O paired with an interstitial H", "symbol": "F_O–H_i", "charge": "0", "space_group_of_the_host": "Pca2_1", "series": ["Local modes of an interstitial H paired with another defect, in polar orthorhombic HfO₂", "Local modes of F_O–H_i in polar orthorhombic HfO₂, by charge", "Local modes of F_O–H_i(0) across hosts"], "method": "Every value is calculated by DFT, and not measured, in the plane-wave PAW program VASP 6.6.1, and is in the meta-GGA r²SCAN unless it's under another method's name. The cell has 96 sites, on the lattice of r²SCAN in our DFT code, with one mean-value k-point, a cutoff of 500 eV and the PAW files F_GW_new, H_GW, Hf_sv_GW and O_GW_new. Each run began with a rough one in PBEsol. The form and spin that it starts from were the lowest at this charge in HSE06, in a search of many sites, shapes and spins in our DFT code, on an earlier build, in which this charge is stable for some Fermi levels. That leaves out states whose carrier spreads into the host's bands. Such a search misses a lower form in about 4% of cases. r²SCAN relaxed that start, and moved each light atom (H#2 and F#1) by ±0.02 Å along three axes. The other force constants began as the perfect supercell's in r²SCAN, with guessed springs for new bonds. Those that a local mode needs were then calculated, by further moves along it, until at least 95% of it lay along calculated moves. That analysis is by our own code. To compare methods, the screened hybrid HSE06 and the GGAs PBEsol and RPBE were each set to relax the defect in that cell, and to move it there along the highest of those modes, up to three (only the highest of a degenerate set), allowing for a small change in their shape. All keep that one lattice. Each method's own would change its values. There is no dispersion term, spin–orbit coupling, temperature or zero-point expansion of the lattice.", "lab_check": "For modes of H, r²SCAN passed a check against 43 measured lines, mostly stretches, in Si, Ge, III–V and II–VI compounds and oxides. Taking the anharmonic fundamental where one is given, it was 3.3% off on average and 12% at worst, and its changes between defects in one host were 15% off, with the right sign in all 61 that were over 3%. Ten of those stretches have only a harmonic value, which was 5% too high on average. With the same anharmonic shifts, HSE06 was about 4% off (mostly too high), PBEsol 6% (mostly too low) and RPBE 3%. For modes of heavier atoms, r²SCAN passed a check against 45 measured lines in semiconductors, with none in an oxide. It found no mode for one. Its harmonic values of the rest were 2.0% off on average and 9% at worst, and its changes between defects in one host were 8% off, with the right sign in 269 of the 270 that were over 3%. HSE06 was about 2% off, and PBEsol and RPBE 3 to 4% too low. Over both H and heavier atoms, 45 isotope shifts were 4.6% off. Most of the measured lines were read in abstracts, reviews and tables, and no mode in a gap of the host's bands was among them.", "known_error": "In 95 defects in oxides, nitrides and other crystals with wide gaps, a cell of about twice this size changed local modes by 0.5% on average and 2.6% at most, but for one that relaxed otherwise. A 2×2×2 k-mesh changed those of about 120 defects by 0.2% on average and 3% at most. Harder PAW files at 950 eV changed 115 defects' modes by 0.5% on average and 7% at most. Moving every atom changed three defects' by at most 0.2%. A mode near a band's edge can count as local in one cell and not in another, and one can be missed if it's weakly localised, above all in a gap, or if it lies mostly on a displaced neighbour. Under 1,000 cm⁻¹ HSE06's values, which come from its forces, are now and then rough. ", "definitions": "A local mode here lies outside the perfect crystal's phonon bands (over 1% above their top, or in a gap and 2.5% clear of them), and has at least 30% of its kinetic energy on the light atoms and their neighbours. The defect's other atoms may have modes of their own, which are given apart, and only where they were calculated and lie over 2% above the bands. The point group is that of the atoms within about 3 Å of the defect, to 0.05 Å. Modes that it makes degenerate are given as one, at their mean, since the cell's shape and its k-points can split them, and can lower the point group too. Wavenumbers are harmonic unless they're called anharmonic, and are for each element's commonest isotope. Whether a mode shows in infrared absorption or Raman scattering isn't calculated. A light atom's force constants and own wavenumbers are with every other atom held, along its three principal axes, and aren't lines of a spectrum. Its quartiles are those of the wavenumbers among which its kinetic energy along that axis is shared once all atoms move. Inside the host's bands these are rough, since they rest mostly on the perfect crystal's force constants, and are no sharp lines. A small v is a vacancy.", "structure_in_r²SCAN": {"shape": "One F lies 0.60 Å from a 3-fold site of O, with 1 H at 2.04 Å, 4 Hf at 2.13 to 2.74 Å and 6 O at 2.46 to 2.71 Å. One H lies between the sites, with 2 Hf at 1.96 to 2.05 Å, 1 F at 2.04 Å and 3 O at 2.19 to 2.34 Å. Those two atoms are 2.04 Å apart.", "point_group": "C1", "atoms_Å": {"F#1": "0.000 0.000 0.000", "H#2": "0.317 -1.084 1.696", "Hf#3": "0.554 -1.363 3.618", "Hf#4": "-1.670 -1.380 1.304", "Hf#5": "0.989 1.412 1.252", "Hf#6": "0.622 -1.404 -1.494", "O#7": "-0.565 -2.926 2.496", "O#8": "-1.271 -0.419 3.140", "O#9": "1.455 0.422 3.086", "O#10": "2.183 -2.361 2.437", "O#11": "-1.156 -0.368 -2.138", "O#12": "-0.652 2.384 -0.070", "O#13": "-0.609 -2.580 -0.091", "O#14": "-2.490 0.331 0.531", "O#15": "1.503 0.323 -2.106", "Hf#16": "-1.998 1.314 -1.330"}, "largest_force_left_eV/Å": 0.003}, "electrons_in_r²SCAN": {"net_spin_μB": 0, "least_gap_within_one_spin_at_the_k_point_eV": 4.35, "energies_of_other_net_spins_above_it_unrelaxed_eV": {"2 μB": 4.54}}, "top_of_the_host's_phonon_bands_in_r²SCAN": "786 cm⁻¹, from the force constants of a perfect cell of 144 sites. Those lack the long-range field of the longest longitudinal optical waves, which may lie higher, or in a gap. Without that field a gap among the optical bands can also close, and a mode in it then isn't listed.", "local_modes": [{"r²SCAN_wavenumber_cm⁻¹": 1593, "degeneracy": 1, "lies": "103% above the host's phonon bands", "shares_of_its_kinetic_energy": {"H#2": 0.98}, "moves_for_a_longest_of_1": {"H#2": "0.05 -0.32 0.95"}, "changes_of_bonds_with_those_moves": {"H#2–Hf#3": -0.98, "F#1–H#2": 0.99, "H#2–Hf#4": 0.19, "H#2–O#7": -0.61, "H#2–O#8": -0.48, "H#2–O#9": -0.38, "H#2–O#10": -0.51}, "isotopes_in_r²SCAN": [{"change": "D in place of H at H#2", "wavenumber_cm⁻¹": 1137, "shift_cm⁻¹": -455.8, "ratio_of_H's_to_D's": 1.401}], "by_method_cm⁻¹": {"r²SCAN": 1593, "HSE06": 1578, "PBEsol": 1554, "RPBE": 1601}, "methods'_range_as_%_of_their_mean": 3.0}, {"r²SCAN_wavenumber_cm⁻¹": 1250, "degeneracy": 1, "lies": "59% above the host's phonon bands", "shares_of_its_kinetic_energy": {"H#2": 0.95}, "moves_for_a_longest_of_1": {"H#2": "0.95 0.30 0.05"}, "changes_of_bonds_with_those_moves": {"H#2–Hf#3": -0.12, "H#2–Hf#4": 0.98, "H#2–O#7": 0.64, "H#2–O#8": 0.57, "H#2–O#9": -0.71, "H#2–O#10": -0.62}, "isotopes_in_r²SCAN": [{"change": "D in place of H at H#2", "wavenumber_cm⁻¹": 911, "shift_cm⁻¹": -339.1, "ratio_of_H's_to_D's": 1.372}], "by_method_cm⁻¹": {"r²SCAN": 1250, "HSE06": 1256, "PBEsol": 1213, "RPBE": 1233}, "methods'_range_as_%_of_their_mean": 3.4}, {"r²SCAN_wavenumber_cm⁻¹": 1086, "degeneracy": 1, "lies": "38% above the host's phonon bands", "shares_of_its_kinetic_energy": {"H#2": 0.9, "O#7": 0.04, "O#8": 0.03}, "moves_for_a_longest_of_1": {"H#2": "0.31 -0.89 -0.33", "O#7": "0.03 0.03 -0.03"}, "changes_of_bonds_with_those_moves": {"H#2–Hf#3": 0.16, "F#1–H#2": 0.26, "H#2–Hf#4": 0.11, "H#2–O#7": -0.55, "H#2–O#8": 0.74, "H#2–O#9": 0.64, "H#2–O#10": -0.64}, "isotopes_in_r²SCAN": [{"change": "D in place of H at H#2", "wavenumber_cm⁻¹": 824, "shift_cm⁻¹": -261.9, "ratio_of_H's_to_D's": 1.318}], "by_method_cm⁻¹": {"r²SCAN": 1086, "HSE06": 1098, "PBEsol": 1035, "RPBE": 1045}, "methods'_range_as_%_of_their_mean": 5.9}], "light_atoms_in_r²SCAN": [{"atom": "H#2", "neighbours_Å": {"Hf#3": 1.957, "F#1": 2.038, "Hf#4": 2.047, "O#7": 2.194, "O#8": 2.248, "O#9": 2.345, "O#10": 2.379}, "principal_axes": [{"axis": "0.05 -0.32 0.95", "force_constant_eV/Å²": 9.26, "own_wavenumber_cm⁻¹": 1580, "quartiles_cm⁻¹": [1590, 1590, 1590]}, {"axis": "0.96 0.28 0.04", "force_constant_eV/Å²": 5.56, "own_wavenumber_cm⁻¹": 1225, "quartiles_cm⁻¹": [1250, 1250, 1250]}, {"axis": "-0.28 0.91 0.32", "force_constant_eV/Å²": 4.0, "own_wavenumber_cm⁻¹": 1039, "quartiles_cm⁻¹": [1090, 1090, 1090]}], "harmonic_zero_point_energy_saved_by_D_meV": 69}, {"atom": "F#1", "neighbours_Å": {"H#2": 2.038, "Hf#5": 2.131, "Hf#6": 2.142, "O#11": 2.458, "O#12": 2.472, "Hf#4": 2.529, "O#14": 2.567, "O#15": 2.607, "O#13": 2.653, "Hf#16": 2.736}, "principal_axes": [{"axis": "-0.15 -0.67 -0.73", "force_constant_eV/Å²": 15.2, "own_wavenumber_cm⁻¹": 467, "quartiles_cm⁻¹": [370, 450, 530]}, {"axis": "0.48 -0.69 0.54", "force_constant_eV/Å²": 7.19, "own_wavenumber_cm⁻¹": 321, "quartiles_cm⁻¹": [190, 250, 290]}, {"axis": "0.87 0.27 -0.42", "force_constant_eV/Å²": 5.71, "own_wavenumber_cm⁻¹": 286, "quartiles_cm⁻¹": [170, 230, 320]}]}], "bonds_by_method_Å": {"H#2–Hf#3": {"r²SCAN": 1.957, "HSE06": 1.96, "PBEsol": 1.962, "RPBE": 1.953}, "F#1–H#2": {"r²SCAN": 2.038, "HSE06": 2.041, "PBEsol": 2.029, "RPBE": 2.022}}, "host_crystal": {"primitive_cell_Å": ["0.0000 5.0301 0.0000", "0.0000 0.0000 5.0588", "5.2461 0.0000 0.0000"], "supercell_matrices": {"96 sites": [[0, 0, 2], [1, 2, 0], [-2, 0, 1]]}}, "run_times": ["r²SCAN relaxation, force constants and local modes, in VASP, in the small cell (97 atoms): 1,985 s on 32 vCPUs (AMD EPYC).", "HSE06 relaxation and displacements, in VASP, in the small cell (97 atoms): 5,133 s on 32 vCPUs (AMD EPYC).", "PBEsol relaxation and displacements, in VASP, in the small cell (97 atoms): 855 s on 16 vCPUs (AMD EPYC).", "RPBE relaxation and displacements, in VASP, in the small cell (97 atoms): 2,098 s on 16 vCPUs (AMD EPYC).", "r²SCAN single point at another spin, in VASP, in the small cell (97 atoms): 223 s on 32 vCPUs (AMD EPYC)."]}